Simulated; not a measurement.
{"formula": "NaCm(SeO4)2", "space_group": "P-1", "property": "orbital make-up of the electronic states", "method": {"name": "r²SCAN, with Löwdin's projections of the states", "program": "our DFT code", "known_error": "In our tests on 61 crystals, our DFT code and VASP agreed within 0.05 eV on a centre and 1 point on a share nine times in ten, but another choice of orbitals often changes a share by 10 to 60% of itself, and typically moves a centre by 0.1 eV, or by 0.3 for an early metal's d and 0.7 for a metal's p."}, "notes": ["Our DFT code projects the states on free atoms' orbitals, made orthogonal by Löwdin's method, and our own script averages over energy, so counts and shares are approximate.", "A shell's centre is the mean energy of the middle 80% of its filled states, over all its element's atoms, and its marks are the means around their 10% and 90% points. Its count includes its share of the bonds, so a formally empty shell has one too.", "What a shell has below the lowest energy that is counted, as in the 2s bands of N, O and F, is left out, so its count can be short.", "Energies are from the valence-band top, and states are counted down to −12 eV. A shell may have gaps between its marks, so its centre is a mean and needn't be a level. Weight in a distant band can pull a mark far out, and the centre too.", "In reality the 5f states of Cm are much changed by spin–orbit coupling and by correlation, which are left out, so their figures are only a rough guide.", "The shares of the highest filled and the lowest empty state are means over any states that are degenerate with them. Those within 0.3 eV can differ, since a flatter band nearby can outweigh that state.", "The d shell of Cm is wide enough to take in part of the neighbours' states, so its weight in the filled states can be too high.", "These states are calculated without spin–orbit coupling, which would split Se 4p.", "The remaining notes are on the crystal's structure and ground state.", "Nearly all the compounds of Cm from which the hull is built are copies of like elements' compounds, so a missing competing phase is likelier than usual.", "The gap in r²SCAN is typically 20 to 30% too narrow, by our tests.", "With spin–orbit coupling a gap in r²SCAN is usually too narrow, so it needn't be nearer the real one than the gap without.", "r²SCAN can choose the wrong magnetic order, or give one to a crystal that really has none."], "caution": "Some of these results are doubtful; see the notes after them.", "structure": {"cell": {"a": 6.58, "b": 7.08, "c": 7.319, "alpha": 80.62, "beta": 83.31, "gamma": 89.51}, "sites": [["Na", "2i", 0.0728, 0.1912, 0.221], ["Cm", "2i", 0.3546, 0.6937, 0.3025], ["Se", "2i", 0.134, 0.3133, 0.7164], ["Se", "2i", 0.4282, 0.7844, 0.789], ["O", "2i", 0.0071, 0.8547, 0.3407], ["O", "2i", 0.0342, 0.5156, 0.2641], ["O", "2i", 0.2562, 0.2415, 0.8966], ["O", "2i", 0.2748, 0.794, 0.9815], ["O", "2i", 0.2842, 0.7859, 0.6197], ["O", "2i", 0.3241, 0.3863, 0.5492], ["O", "2i", 0.4099, 0.0335, 0.2596], ["O", "2i", 0.4333, 0.4086, 0.1821]], "relaxed_in": "r²SCAN", "starting_structure": "a guess, made by putting other elements into another crystal's structure, with its cell estimated from like compounds, by learned potentials and a fit to DFT's volumes"}, "values": {"filled_shells": {"Cm 6d": {"electrons_per_atom": 1.1, "centre_eV": -3.56, "lower_mark_eV": -7.1, "upper_mark_eV": -1.2}, "Cm 5f": {"electrons_per_atom": 7.1, "centre_eV": -0.53, "lower_mark_eV": -1.7, "upper_mark_eV": -0.1}, "Se 4p": {"electrons_per_atom": 1.4, "centre_eV": -5.63, "lower_mark_eV": -6.1, "upper_mark_eV": -4.1}, "O 2p": {"electrons_per_atom": 4.8, "centre_eV": -2.5, "lower_mark_eV": -6.0, "upper_mark_eV": -0.7}}, "shares_within_0.3_eV_of_the_valence_band_top_percent": {"Cm 5f": 63, "O 2p": 35, "Cm 6d": 1, "the rest": 1}, "shares_within_0.3_eV_of_the_conduction_band_bottom_percent": {"O 2p": 30, "Cm 5f": 4, "Cm 6d": 1, "the rest": 65}, "shares_of_the_highest_filled_state_percent": {"Cm 5f": 56, "O 2p": 42, "Cm 6d": 1, "the rest": 1}, "shares_of_the_lowest_empty_state_percent": {"O 2p": 27, "Cm 5f": 1, "the rest": 71}}, "ground_state": {"method": "r²SCAN", "program": "our DFT code", "energy_above_hull_meV_per_atom": 0, "magnetic_order": "antiferromagnetic", "kind_of_order_is_decided_in_this_method": false}, "notes_on_the_results": {"notes": ["The rest of the states lies in shells that aren't named, such as most elements' outer s, or in no orbital, as between the atoms. At the conduction-band bottom it is so large that the named shells are a poor description. Most metals' empty p shells aren't projected on, so their neighbours' counts and shares take in part of that weight.", "The remaining notes are on the crystal's structure and ground state.", "The magnetic order is undecided, since the lowest states are too close to rank with confidence.", "The gap depends on the order: in r²SCAN and on the same k-points, another state, with a net moment of 7.0 μB per formula unit, has a gap that is 0.15 eV narrower."]}, "run_times": {"this_property": ["Our DFT code, r²SCAN single point with density of states (24 atoms, 4×4×4 k-mesh, 576-point k-mesh for the density of states, spin-polarised): 4.0 min on 16 vCPUs (AMD EPYC)."]}}